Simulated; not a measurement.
{"property": "ideal strength in uniaxial strain", "host": "LiNbO3", "host_structure": "LiNbO3-type", "load": "uniaxial strain normal to (1 1 -2 0)", "series": ["Ideal strengths of LiNbO3-type LiNbO3", "The ideal strength of LiNbO3-type crystals in uniaxial strain normal to (1 1 -2 0)"], "definition": "The crystal is stretched along z, the normal to (1 1 -2 0), with that plane's lattice held, as in a film on a rigid substrate. Its atoms relax, and its planes may slide. The x axis is along [1 -1 0 0]. The ideal strength is the first peak of the true stress against the engineering strain, along a path that keeps the cell's periodicity and the symmetry that the load leaves. It is an upper bound for a crystal with no defects, and real ones usually fail far below it.", "method": "r²SCAN, PBEsol and RPBE each relaxed the crystal and followed its own path, in VASP 6.6.1 (a patched build), in a cell of 10 atoms with 200 k-points and Gaussian smearing of 0.07 eV. All values are from plane waves to 600 eV and the PAW datasets Li_sv_GW, Nb_sv_GW and O_GW_new. Stresses were corrected for the basis's Pulay stress. An optimiser of ours relaxed whatever the load's symmetry leaves free, until what was left should change the stress by about 1% or 0.02 GPa, though a point, even the peak, can be some 6% high where the crystal is about to give way. The highest point was then nudged, within that symmetry, and relaxed again more tightly. A fall of under 2% or 0.03 GPa isn't counted as a peak. The peak is the highest calculated point, so its strain can be off by half a step, and its stress can be about 2% low. HSE06 is a single point at r²SCAN's peak, on 27 k-points. Its stress is the slope of its energy along that path, with r²SCAN's change to the finer mesh added, so it only estimates its own peak. The runs had no spin. r²SCAN's path was tested near its highest stress, and further back if it was unstable there. The test took the phonons by finite displacements (Phonopy), at the 2 wavevectors of a supercell of 20 atoms with 30 k-points, and long waves in every direction from the elastic constants under that stress. It misses instabilities at other wavevectors, and any that has healed by that strain. Wavevectors are in the conventional cell's reciprocal vectors. Gaps are those on the k-mesh. There is no spin–orbit coupling, zero-point motion or temperature.", "known_errors": "Values of this sort haven't been checked against measurements. In a sample of cases, a finer k-mesh with less smearing moved most peaks by under 1%, but several metals' by up to 7%. Where a curve pauses, the mesh can also decide whether that pause counts as the first peak, and so change the value severalfold. Single points in a second code, our DFT code, on the same structures gave most peak stresses within 2%, and all over 1 GPa within 6%. Where PBEsol's peak was estimated in the same way as HSE06's, as a test, it missed that functional's own by 1% at the median, but by over 10% in a few cases.", "peak_stress_GPa": {"r2SCAN": 10.2, "PBEsol": 9.67, "RPBE": 5.38, "HSE06": 9.01}, "agreement": "The methods span 4.82 GPa, or 56% of their mean size.", "strain_at_the_peak_percent": {"r2SCAN": 7.5, "PBEsol": 7.5, "RPBE": 5.2}, "how_the_path_ends": {"r2SCAN, PBEsol and RPBE": "The stress passes through a smooth peak."}, "earlier_instability": "In r²SCAN no tested phonon or long wave is clearly unstable at a strain of 7.5%, where the stress is 100% of its highest.", "peak_stress_over_modulus_under_this_load_r2SCAN": 0.049, "unstrained_crystal": {"space_group": "R3c (161)", "conventional_cell_to_which_the_indices_refer": {"r2SCAN": {"a_ang": 5.136, "c_ang": 13.883, "gamma": 120.0}, "PBEsol": {"a_ang": 5.135, "c_ang": 13.827, "gamma": 120.0}, "RPBE": {"a_ang": 5.25, "c_ang": 14.182, "gamma": 120.0}}, "modulus_under_this_load_from_the_elastic_constants_r2SCAN_GPa": 210, "the_same_from_a_parabola_through_the_path's_first_three_points_r2SCAN_GPa": 211, "structure_r2SCAN": {"cell_ang": [[1.483, -4.628, 2.568], [-2.965, -4.628, 0.0], [1.483, -4.628, -2.568]], "atoms_ang": ["Li 0.000 -3.916 0.000", "Li 0.000 -10.857 0.000", "Nb 0.000 0.002 0.000", "Nb 0.000 -6.940 0.000", "O 0.153 -5.503 -1.571", "O 1.284 -5.503 0.918", "O -1.437 -5.503 0.653", "O -1.330 -7.816 -0.997", "O -0.198 -7.816 1.651", "O 1.529 -7.816 -0.653"]}}, "path_r2SCAN": {"columns": ["strain_percent", "stress_GPa", "energy_meV_per_atom", "volume_change_percent", "the_Li–O_bond_that_stretches_most_ang", "gap_eV"], "rows": ["0.0 | 0.0 | 0.0 | 0.0 | 2.049 | 4.0", "1.2 | 2.38 | 0.8 | 1.2 | 2.085 | 3.99", "3.0 | 5.41 | 5.3 | 3.0 | 2.148 | 3.91", "6.0 | 9.43 | 20.0 | 6.0 | 2.283 | 3.81", "7.5 | 10.2 | 29.8 | 7.5 | 2.439 | 3.77", "8.1 | 10.2 | 33.7 | 8.1 | 2.521 | 3.75", "9.0 | 10.1 | 40.0 | 9.0 | 2.636 | 3.72", "12.0 | 9.7 | 59.7 | 12.0 | 2.977 | 3.72"]}, "tests_of_stability_r2SCAN": {"columns": ["strain_percent", "lowest_phonon", "stiffness_of_the_softest_long_wave_GPa"], "rows": ["7.5 | 2.94 THz at q = (0.5, -0.5, -0.5) | 4.4"]}, "path_PBEsol_strain_percent_and_stress_GPa": "0.0 -0.01; 1.2 2.29; 3.0 5.36; 6.0 9.09; 7.5 9.67; 8.0 9.57; 9.0 9.52; 12.0 9.53; 15.0 9.18", "path_RPBE_strain_percent_and_stress_GPa": "0.0 -0.02; 1.2 1.81; 3.0 4.04; 4.5 5.17; 5.2 5.38; 6.0 5.3; 9.0 4.95", "at_the_highest_stress_r2SCAN": {"space_group": "Cc (9)", "stresses_xx_yy_zz_yz_xz_xy_GPa_tension_positive": [2.56, 2.91, 10.2, 0.0, 0.0, -0.85], "bonds_in_the_cell_with_their_lengths_unstrained_and_here_ang": ["2 Li–O: 2.05 to 2.44", "2 Nb–O: 2.13 to 2.27", "2 Li–O: 2.05 to 2.13", "2 Nb–O: 2.13 to 2.20", "2 Li–O: 2.05 to 2.10", "2 Li–O: 2.24 to 2.29", "2 Nb–O: 1.88 to 1.92", "2 more sets", "2 Nb–O: 1.88 to 1.86", "2 Nb–O: 2.13 to 2.06", "2 Li–O: 2.24 to 2.14"], "structure": {"cell_ang": [[1.483, -4.628, 2.761], [-2.965, -4.628, 0.0], [1.483, -4.628, -2.761]], "atoms_ang": ["Li -0.003 -3.946 -0.076", "Li -0.003 -10.888 0.076", "Nb -0.064 -0.005 -0.049", "Nb -0.064 -6.946 0.049", "O 0.230 -5.543 -1.705", "O 1.236 -5.479 1.054", "O -1.398 -5.450 0.538", "O -1.253 -7.856 -1.055", "O -0.247 -7.792 1.706", "O 1.567 -7.764 -0.538"]}}, "gaps_there_on_HSE06's_mesh_eV": {"HSE06": 4.78, "r2SCAN": 3.77}, "run_times": ["r²SCAN relaxation of the crystal, in VASP (10 atoms): 653 s on 32 vCPUs (AMD EPYC).", "r²SCAN relaxations along the path, in VASP, 2 runs (10 atoms): 1,525 to 1,605 s each on 32 vCPUs (AMD EPYC).", "HSE06 single point at the peak, in VASP (10 atoms): 576 s on 32 vCPUs (AMD EPYC).", "r²SCAN single point at the peak, in VASP (10 atoms): 42 s on 32 vCPUs (AMD EPYC).", "r²SCAN phonons and stiffness of the unstrained crystal, in VASP (20 atoms): 1,820 s on 32 vCPUs (AMD EPYC).", "r²SCAN phonons and stiffness of the strained crystal, in VASP (20 atoms): 4,610 s on 32 vCPUs (AMD EPYC).", "PBEsol relaxation of the crystal, in VASP (10 atoms): 86 s on 32 vCPUs (AMD EPYC).", "PBEsol relaxations along the path, in VASP (10 atoms): 1,215 s on 32 vCPUs (AMD EPYC).", "RPBE relaxation of the crystal, in VASP (10 atoms): 157 s on 32 vCPUs (Intel Xeon).", "RPBE relaxations along the path, in VASP (10 atoms): 1,275 s on 32 vCPUs (Intel Xeon)."]}